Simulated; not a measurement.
{"subject": "Diffusion of Au along the Σ11 (113)[1-10] symmetric tilt boundary of Ir (fcc)", "series": ["Solutes and the host's own atoms diffusing along the Σ11 (113)[1-10] symmetric tilt boundary of Ir (fcc), in which the moving element changes", "Diffusion of Au along grain boundaries of Ir (fcc), in which the boundary changes", "Diffusion of Au along the Σ11 (113)[1-10] symmetric tilt boundary of metals, in which the host changes"], "method": "Plane-wave PAW r²SCAN, at a cutoff of 570 eV, with no spin–orbit coupling, zero-point energy, tunnelling or entropy. The periodic cell has 154 sites and one defect, 9.0 Å from its images. Its size is fixed, as are the atoms at its second boundary, 12.9 Å away. The perfect crystal's cell has 108 sites, and meshes that are about as dense. A learned potential proposed the defect's forms and the hops between them, some of several atoms at once, within about 4.5 Å of the boundary. An optimiser of ours then relaxed on r²SCAN's forces the forms that might be lowest, and the forms and saddles of the lowest routes, aiming at 0.03 eV/Å, on 4 k-points and with a Gaussian smearing of 0.25 eV. Those runs had no spin. It passed by those of the host's hops that the potential, corrected by the case's DFT results, put about 0.3 eV or more under their route's top. Hops in which atoms pass from site to site in a ring round the cell were left out. Each relaxed hop was traced from end to end, in steps that move no atom by more than about 1 Å, so a short one may have no points but its ends and its top. No frequencies were calculated. Each energy is a single point on 28 k-points, with a search for lower electronic states, extrapolated from a smearing of 0.15 eV. There the program solves a few k-points and interpolates to the rest, and the search's trials take a coarser mesh. The other methods are such single points on r²SCAN's deciding structures, on 28 k-points, scaled to their own volume of Ir: PBEsol (330 eV, lengths × 0.9959) and RPBE (330 eV, lengths × 1.011). Lengths, charges and moments are r²SCAN's. A route is a chain of hops that carries Au on without end, at least partly along the named direction, and its migration barrier is its highest point over that defect's lowest form. A guest and its vacancy or extra atom travel together, within about half the cell's width, so routes on which they part are left out. Each activation energy counts from the lowest state in its own cell, so where the boundary binds the mover it can have a higher one than the crystal and still carry more. An activation energy adds the cost of forming that defect from the lowest state of Au in the same cell, with the host's atoms taken from or given to the perfect crystal.", "known_errors": "In random cases without a gap, a second search, twice as hard and on another potential, changed the easiest direction's value by 0.03 eV on average (2% of the mean value), and by over 0.1 eV in 4 of 32, and the other direction's by 0.02 eV on average (1% of the mean value), and by over 0.1 eV in 3 of 32. In tests, mostly of metals' grain boundaries, a new search in a cell of about twice the area changed the easiest direction's value by 0.15 eV on average (8% of the mean value), and by over 0.1 eV in 7 of 12, and the other direction's by 0.13 eV on average (6% of the mean value), and by over 0.1 eV in 3 of 11. One ordered boundary or interface at 0 K isn't a real one, which is more disordered and has many routes.", "lab_check": "This sort missed its lab check, of activation energies in metals. Differences between guests in one metal were off by 0.41 eV, or 148% of their measured size. Differences between metals' self-diffusion were off by 0.50 eV, or 54% of their measured size. Most guests' measurements are of the triple product, which includes segregation, and were compared with the route's top over the guest in the perfect crystal. The median of three of our higher-energy boundaries stood for a polycrystal. Each was taken in its easiest direction, though a real polycrystal needs the harder ones too.", "clean_boundary": {"method": "r²SCAN", "crystal": "fcc", "sigma": 11, "disorientation_deg": 50.48, "energy_J_m2": 0.605, "excess_volume_A": 0.13, "work_of_separation_J_m2": 5.66, "roomiest_hole_radius_A": 2.08, "roomiest_hole_radius_in_the_bulk_A": 1.92, "repeat_in_coincidence_cells": 1, "found_by": "A search of 2,755 trials on interatomic potentials, ranked by the learned PET-MAD, varied the grains' slide, the boundary's number of atoms and its repeat, at the crystal's composition. r²SCAN relaxed the lowest candidates, and this is the lowest of those that ended soundly, or the simplest that ties with it."}, "in_the_perfect_crystal": [{"defect": "Au on a site", "searched": {"PET-MAD": {"starts": 5, "forms": 1}, "r²SCAN": {"forms": 1}}, "forms": [{"form": "A", "Au": {"neighbours_A": {"Ir": [2.76, 2.76, 2.76, 2.76, 2.76, 2.76, 2.76, 2.76, 2.76, 2.76, 2.76, 2.76]}, "next_atom_beyond_those_A": 3.83, "Voronoi_volume_A3": 14.9, "from_the_nearest_Ir_site_A": 0.0, "Bader_charge_e": -0.12}, "over_the_lowest_form_eV": {"r²SCAN": 0.0}}], "lowest_form_over_the_lowest_state_of_Au_here_eV": {"r²SCAN": 0.0, "PBEsol": 0.0, "RPBE": 0.0}}, {"defect": "Au in place of Ir, with one Ir vacancy", "searched": {"PET-MAD": {"starts": 20, "forms": 4, "paths": 8}, "r²SCAN": {"forms": 2, "paths": 2}}, "forms": [{"form": "A", "Au": {"neighbours_A": {"Ir": [2.7, 2.7, 2.71, 2.71, 2.75, 2.75, 2.81, 2.81, 2.81, 2.81, 2.89]}, "next_atom_beyond_those_A": 3.71, "Voronoi_volume_A3": 16.3, "from_the_nearest_Ir_site_A": 0.14, "Bader_charge_e": -0.12}, "emptiest_Ir_site_before_it_was_emptied": {"neighbours_A": {"Ir": [2.72, 2.72, 2.72, 2.72, 2.72, 2.72, 2.72, 2.72, 2.72, 2.72, 2.72, 2.72]}, "next_atom_beyond_those_A": 3.84, "Voronoi_volume_A3": 14.2}, "nearest_atom_to_that_site_now_A": 2.58, "Au_to_that_A": 2.58, "over_the_lowest_form_eV": {"r²SCAN": 0.0}}, {"form": "B", "Au": {"neighbours_A": {"Ir": [2.76, 2.76, 2.76, 2.76, 2.76, 2.76, 2.76, 2.77, 2.77, 2.77, 2.77, 2.78]}, "next_atom_beyond_those_A": 3.83, "Voronoi_volume_A3": 15.0, "from_the_nearest_Ir_site_A": 0.01, "Bader_charge_e": -0.13}, "emptiest_Ir_site_before_it_was_emptied": {"neighbours_A": {"Ir": [2.72, 2.72, 2.72, 2.72, 2.72, 2.72, 2.72, 2.72, 2.72, 2.72, 2.72, 2.72]}, "next_atom_beyond_those_A": 3.84, "Voronoi_volume_A3": 14.2}, "nearest_atom_to_that_site_now_A": 2.63, "Au_to_that_A": 4.7, "over_the_lowest_form_eV": {"r²SCAN": 0.26}}], "lowest_form_over_the_lowest_state_of_Au_here_eV": {"r²SCAN": 1.33, "PBEsol": 1.57, "RPBE": 1.25}, "main_hops": [{"hop": 1, "between_forms": ["A", "A"], "atoms_that_move_A": [["Au", 2.45]], "Au_at_the_top": {"neighbours_A": {"Ir": [2.52, 2.53, 2.53, 2.53, 3.0, 3.0, 3.0, 3.0]}, "next_atom_beyond_those_A": 3.58, "Voronoi_volume_A3": 18.4, "Bader_charge_e": -0.06}, "top_over_its_two_ends_eV": {"r²SCAN": [1.3, 1.3]}, "top_over_the_lowest_form_eV": {"r²SCAN": 1.3}}, {"hop": 2, "between_forms": ["A", "B"], "atoms_that_move_A": [["Ir", 2.6]], "Ir_at_the_top": {"neighbours_A": {"Ir": [2.48, 2.49, 2.49, 2.5, 2.9, 2.91, 2.92, 2.94]}, "next_atom_beyond_those_A": 3.48, "Voronoi_volume_A3": 17.8, "Bader_charge_e": 0.09}, "top_over_its_two_ends_eV": {"r²SCAN": [2.63, 2.37]}, "top_over_the_lowest_form_eV": {"r²SCAN": 2.63}}], "lowest_route_in_any_direction": {"hops_in_a_repeat": 7, "repeat_A": 2.72, "highest_hop": 2, "migration_barrier_eV": {"r²SCAN": 2.63, "PBEsol": 2.77, "RPBE": 2.47}}}, {"defect": "Au as an interstitial, or on a site beside an interstitial Ir atom", "not_calculated": "The learned potential put this defect's forms, and any routes that it found, over 1 eV above another's."}], "at_the_boundary": [{"defect": "Au on a site", "searched": {"PET-MAD": {"starts": 20, "forms": 4}, "r²SCAN": {"forms": 3}}, "forms": [{"form": "A", "Au": {"height_A": 0.0, "neighbours_A": {"Ir": [2.77, 2.77, 2.78, 2.78, 2.79, 2.79, 2.79, 2.79, 2.84, 2.84, 2.84, 2.84]}, "next_atom_beyond_those_A": 3.85, "Voronoi_volume_A3": 15.8, "from_the_nearest_Ir_site_A": 0.06, "Bader_charge_e": -0.12}, "over_the_lowest_form_eV": {"r²SCAN": 0.0}}], "lowest_form_over_the_lowest_state_of_Au_here_eV": {"r²SCAN": 0.0, "PBEsol": 0.0, "RPBE": 0.0}}, {"defect": "Au in place of Ir, with one Ir vacancy", "searched": {"PET-MAD": {"starts": 103, "forms": 82, "paths": 282}, "r²SCAN": {"forms": 11, "paths": 9, "further_tops_looked_at": 4}}, "forms": [{"form": "A", "Au": {"height_A": 0.94, "neighbours_A": {"Ir": [2.69, 2.72, 2.72, 2.75, 2.75, 2.8, 2.8, 2.87, 2.98, 2.99]}, "next_atom_beyond_those_A": 3.5, "Voronoi_volume_A3": 18.1, "from_the_nearest_Ir_site_A": 0.35, "Bader_charge_e": -0.06}, "emptiest_Ir_site_before_it_was_emptied": {"height_A": 1.29, "neighbours_A": {"Ir": [2.58, 2.67, 2.67, 2.67, 2.67, 2.68, 2.72, 2.72, 2.76, 2.76, 2.8]}, "next_atom_beyond_those_A": 3.75, "Voronoi_volume_A3": 14.6}, "nearest_atom_to_that_site_now_A": 2.24, "Au_to_that_A": 2.24, "over_the_lowest_form_eV": {"r²SCAN": 0.0}}, {"form": "B", "Au": {"height_A": 0.06, "neighbours_A": {"Ir": [2.73, 2.74, 2.75, 2.77, 2.77, 2.8, 2.8, 2.8, 2.83, 2.84, 2.88]}, "next_atom_beyond_those_A": 3.8, "Voronoi_volume_A3": 16.7, "from_the_nearest_Ir_site_A": 0.08, "Bader_charge_e": -0.13}, "emptiest_Ir_site_before_it_was_emptied": {"height_A": 1.29, "neighbours_A": {"Ir": [2.58, 2.67, 2.67, 2.67, 2.67, 2.68, 2.72, 2.72, 2.76, 2.76, 2.8]}, "next_atom_beyond_those_A": 3.75, "Voronoi_volume_A3": 14.6}, "nearest_atom_to_that_site_now_A": 2.54, "Au_to_that_A": 2.69, "over_the_lowest_form_eV": {"r²SCAN": 0.28}}, {"form": "C", "Au": {"height_A": 1.26, "neighbours_A": {"Ir": [2.6, 2.67, 2.68, 2.73, 2.75, 2.78, 2.8, 2.8, 2.86, 2.9]}, "next_atom_beyond_those_A": 3.56, "Voronoi_volume_A3": 16.9, "from_the_nearest_Ir_site_A": 0.15, "Bader_charge_e": -0.11}, "emptiest_Ir_site_before_it_was_emptied": {"height_A": 1.29, "neighbours_A": {"Ir": [2.58, 2.67, 2.67, 2.67, 2.67, 2.68, 2.72, 2.72, 2.76, 2.76, 2.8]}, "next_atom_beyond_those_A": 3.75, "Voronoi_volume_A3": 14.6}, "nearest_atom_to_that_site_now_A": 2.5, "Au_to_that_A": 2.57, "over_the_lowest_form_eV": {"r²SCAN": 0.32}}, {"form": "D", "Au": {"height_A": 1.21, "neighbours_A": {"Ir": [2.57, 2.7, 2.71, 2.73, 2.75, 2.76, 2.79, 2.8, 2.84, 2.86]}, "next_atom_beyond_those_A": 3.61, "Voronoi_volume_A3": 16.7, "from_the_nearest_Ir_site_A": 0.13, "Bader_charge_e": -0.12}, "emptiest_Ir_site_before_it_was_emptied": {"height_A": 0.0, "neighbours_A": {"Ir": [2.72, 2.72, 2.74, 2.74, 2.74, 2.74, 2.76, 2.76, 2.76, 2.76, 2.8, 2.8]}, "next_atom_beyond_those_A": 3.9, "Voronoi_volume_A3": 15.0}, "nearest_atom_to_that_site_now_A": 2.64, "Au_to_that_A": 2.64, "over_the_lowest_form_eV": {"r²SCAN": 0.59}}, {"form": "E", "Au": {"height_A": 1.24, "neighbours_A": {"Ir": [2.6, 2.73, 2.74, 2.74, 2.75, 2.76, 2.76, 2.77, 2.79, 2.8, 2.81]}, "next_atom_beyond_those_A": 3.72, "Voronoi_volume_A3": 15.4, "from_the_nearest_Ir_site_A": 0.05, "Bader_charge_e": -0.14}, "emptiest_Ir_site_before_it_was_emptied": {"height_A": 1.29, "neighbours_A": {"Ir": [2.58, 2.67, 2.67, 2.67, 2.67, 2.68, 2.72, 2.72, 2.76, 2.76, 2.8]}, "next_atom_beyond_those_A": 3.75, "Voronoi_volume_A3": 14.6}, "nearest_atom_to_that_site_now_A": 2.5, "Au_to_that_A": 3.71, "over_the_lowest_form_eV": {"r²SCAN": 0.64}}, {"form": "F", "Au": {"height_A": 1.25, "neighbours_A": {"Ir": [2.6, 2.72, 2.72, 2.74, 2.75, 2.75, 2.77, 2.77, 2.81, 2.82, 2.83]}, "next_atom_beyond_those_A": 3.69, "Voronoi_volume_A3": 15.4, "from_the_nearest_Ir_site_A": 0.06, "Bader_charge_e": -0.13}, "emptiest_Ir_site_before_it_was_emptied": {"height_A": 0.0, "neighbours_A": {"Ir": [2.72, 2.72, 2.74, 2.74, 2.74, 2.74, 2.76, 2.76, 2.76, 2.76, 2.8, 2.8]}, "next_atom_beyond_those_A": 3.9, "Voronoi_volume_A3": 15.0}, "nearest_atom_to_that_site_now_A": 2.7, "Au_to_that_A": 3.85, "over_the_lowest_form_eV": {"r²SCAN": 0.83}}], "lowest_form_over_the_lowest_state_of_Au_here_eV": {"r²SCAN": 1.02, "PBEsol": 1.25, "RPBE": 0.95}, "main_hops": [{"hop": 1, "between_forms": ["C", "C"], "atoms_that_move_A": [["Au", 2.42]], "Au_at_the_top": {"height_A": 1.07, "neighbours_A": {"Ir": [2.54, 2.59, 2.61, 2.62, 2.83, 2.85, 2.97, 3.11]}, "next_atom_beyond_those_A": 3.26, "Voronoi_volume_A3": 18.2, "Bader_charge_e": -0.08}, "top_over_its_two_ends_eV": {"r²SCAN": [0.32, 0.32]}, "top_over_the_lowest_form_eV": {"r²SCAN": 0.64}}, {"hop": 2, "between_forms": ["E", "C"], "atoms_that_move_A": [["Ir", 2.42]], "Ir_at_the_top": {"height_A": 0.1, "neighbours_A": {"Ir": [2.5, 2.56, 2.6, 2.78, 2.84, 3.07], "Au": [2.92]}, "next_atom_beyond_those_A": 3.24, "Voronoi_volume_A3": 18.6, "Bader_charge_e": 0.11}, "top_over_its_two_ends_eV": {"r²SCAN": [1.02, 1.33]}, "top_over_the_lowest_form_eV": {"r²SCAN": 1.65}}, {"hop": 3, "between_forms": ["A", "E"], "atoms_that_move_A": [["Ir", 2.67]], "Ir_at_the_top": {"height_A": 1.06, "neighbours_A": {"Ir": [2.48, 2.57, 2.57, 2.74, 2.78, 2.88, 3.04], "Au": [2.57]}, "next_atom_beyond_those_A": 3.28, "Voronoi_volume_A3": 17.4, "Bader_charge_e": 0.06}, "top_over_its_two_ends_eV": {"r²SCAN": [1.7, 1.06]}, "top_over_the_lowest_form_eV": {"r²SCAN": 1.7}}, {"hop": 4, "between_forms": ["D", "B"], "atoms_that_move_A": [["Au", 2.57]], "Au_at_the_top": {"height_A": 0.76, "neighbours_A": {"Ir": [2.49, 2.49, 2.52, 2.61, 2.88, 2.96, 2.99]}, "next_atom_beyond_those_A": 3.38, "Voronoi_volume_A3": 18.9, "Bader_charge_e": -0.08}, "top_over_its_two_ends_eV": {"r²SCAN": [1.13, 1.44]}, "top_over_the_lowest_form_eV": {"r²SCAN": 1.72}}, {"hop": 5, "between_forms": ["C", "one that isn't listed"], "atoms_that_move_A": [["Ir", 2.67]], "Ir_at_the_top": {"height_A": 0.77, "neighbours_A": {"Ir": [2.42, 2.42, 2.46, 2.63, 2.79, 2.87, 2.88]}, "next_atom_beyond_those_A": 3.38, "Voronoi_volume_A3": 18.1, "Bader_charge_e": 0.07}, "top_over_the_lowest_form_eV": {"r²SCAN": 2.58}}, {"hop": 6, "between_forms": ["C", "F"], "atoms_that_move_A": [["Ir", 2.75]], "Ir_at_the_top": {"height_A": 0.73, "neighbours_A": {"Ir": [2.38, 2.47, 2.51, 2.75, 2.94], "Au": [2.86]}, "next_atom_beyond_those_A": 3.21, "Voronoi_volume_A3": 18.6, "Bader_charge_e": 0.11}, "top_over_its_two_ends_eV": {"r²SCAN": [2.35, 1.84]}, "top_over_the_lowest_form_eV": {"r²SCAN": 2.67}}], "lowest_route_along_[1-10]": {"hops_in_a_repeat": 5, "repeat_A": {"[1-10]": 2.72, "[33-2]": 0.0}, "highest_hop": 3, "migration_barrier_eV": {"r²SCAN": 1.7, "PBEsol": 1.72, "RPBE": 1.6}}, "lowest_route_along_[33-2]": {"hops_in_a_repeat": 9, "repeat_A": {"[1-10]": 1.36, "[33-2]": 4.51}, "highest_hop": 6, "migration_barrier_eV": {"r²SCAN": 2.67, "PBEsol": 2.76, "RPBE": 2.49}}}, {"defect": "Au as an interstitial, or on a site beside an interstitial Ir atom", "not_calculated": "The learned potential put this defect's forms, and any routes that it found, over 1 eV above another's."}], "result": {"in the perfect crystal": {"carried_in_r²SCAN_by": "Au in place of Ir, with one Ir vacancy", "activation_energy_eV": {"r²SCAN": 3.96, "PBEsol": 4.34, "RPBE": 3.72}}, "along [1-10]": {"carried_in_r²SCAN_by": "Au in place of Ir, with one Ir vacancy", "activation_energy_eV": {"r²SCAN": 2.71, "PBEsol": 2.97, "RPBE": 2.55}}, "along [33-2]": {"carried_in_r²SCAN_by": "Au in place of Ir, with one Ir vacancy", "activation_energy_eV": {"r²SCAN": 3.69, "PBEsol": 4.01, "RPBE": 3.44}}, "segregation_energy_eV_negative_if_bound": {"r²SCAN": -0.43, "PBEsol": -0.43, "RPBE": -0.42}, "easiest_top_over_the_lowest_state_in_the_perfect_crystal_eV": {"r²SCAN": 2.28, "PBEsol": 2.54, "RPBE": 2.14}, "easiest_direction_less_the_perfect_crystal_eV": {"r²SCAN": -1.25, "PBEsol": -1.37, "RPBE": -1.17}, "agreement": "The methods agree on the sign. In r²SCAN, PBEsol and RPBE the activation energy is lower along the boundary. They span 0.20 eV, or 15% of the largest.", "with_the_segregation_energy_counted": {"about": "That difference plus the segregation energy is the change in the activation energy of the flux of Au, while it's dilute and in equilibrium with the perfect crystal. A strongly bound one soon fills its sites, and then gains less.", "easiest_direction_less_the_perfect_crystal_eV": {"r²SCAN": -1.68, "PBEsol": -1.8, "RPBE": -1.59}, "agreement": "The methods agree on the sign. In r²SCAN, PBEsol and RPBE that flux has a lower activation energy along the boundary. They span 0.21 eV, or 12% of the largest."}, "log10_rates": {"about": "The common logarithm of (kT/h) exp(−E/kT), per second, with that activation energy as E. The prefactor is assumed, and entropies and correlation are left out, so it may be off by a few powers of ten.", "at_100_C": {"easiest direction": {"r²SCAN": -23.7, "PBEsol": -27.2, "RPBE": -21.5, "spread": 5.7}, "perfect crystal": {"r²SCAN": -40.6, "PBEsol": -45.7, "RPBE": -37.4, "spread": 8.3}}, "at_400_C": {"easiest direction": {"r²SCAN": -7.1, "PBEsol": -9.1, "RPBE": -5.9, "spread": 3.2}, "perfect crystal": {"r²SCAN": -16.5, "PBEsol": -19.3, "RPBE": -14.7, "spread": 4.6}}}}, "structures": {"of": "Au in place of Ir, with one Ir vacancy, at the boundary, relaxed in r²SCAN", "cell_A": [[9.5158, -4.5086, 0.0], [0.0, 9.0173, 0.0], [0.0, 0.0, 25.7641]], "boundary_at_z_A": 12.88, "symbols": "Ir Ir Ir Ir Ir Ir Ir Ir Ir Ir Ir Ir Ir Ir Ir Ir Ir Ir Ir Ir Ir Ir Ir Ir Ir Ir Ir Ir Ir Ir Ir Ir Ir Ir Ir Ir Ir Ir Ir Ir Ir Ir Ir Ir Ir Ir Ir Ir Ir Ir Ir Ir Ir Ir Ir Ir Ir Ir Ir Ir Ir Ir Ir Ir Ir Ir Ir Ir Ir Ir Ir Ir Ir Ir Ir Ir Ir Ir Ir Ir Ir Ir Ir Ir Ir Ir Ir Ir Ir Ir Ir Ir Ir Ir Ir Ir Ir Ir Ir Ir Ir Ir Ir Ir Ir Ir Ir Ir Ir Ir Ir Ir Ir Ir Ir Ir Ir Ir Ir Ir Ir Ir Ir Ir Ir Ir Ir Ir Ir Ir Ir Ir Ir Ir Ir Ir Ir Ir Ir Ir Ir Ir Ir Ir Ir Ir Ir Ir Ir Ir Ir Ir Au", "lowest_form_A": [[0.68, 2.23, 0.0], [2.04, 0.2, 1.29], [2.04, 0.2, 24.47], [2.04, 6.74, 0.0], [3.4, 4.71, 1.29], [3.4, 4.71, 24.47], [3.4, 2.23, 0.0], [4.76, 0.2, 1.29], [4.76, 0.2, 24.47], [4.76, 6.74, 0.0], [6.12, 4.71, 1.29], [6.12, 4.71, 24.47], [6.12, 2.23, 0.0], [7.48, 0.2, 1.29], [7.48, 0.2, 24.47], [7.48, 6.74, 0.0], [8.84, 4.71, 1.29], [8.84, 4.71, 24.47], [8.84, 2.23, 0.0], [10.2, 0.2, 1.29], [10.2, 0.2, 24.47], [2.04, 2.67, 2.35], [0.68, 0.62, 3.56], [3.4, 3.07, 4.7], [2.04, 1.02, 5.87], [2.04, 3.48, 7.03], [0.69, 1.44, 8.2], [3.4, 3.89, 9.32], [2.04, 1.85, 10.56], [3.42, 2.23, 12.92], [2.04, 1.87, 15.21], [3.38, 3.89, 16.4], [0.69, 1.44, 17.58], [2.04, 3.48, 18.73], [2.04, 1.02, 19.89], [3.4, 3.07, 21.07], [0.68, 0.62, 22.21], [2.04, 2.67, 23.42], [3.4, 7.18, 2.35], [2.04, 5.13, 3.56], [4.76, 7.58, 4.7], [3.4, 5.53, 5.87], [3.4, 7.99, 7.02], [2.04, 5.95, 8.22], [4.76, 8.39, 9.33], [3.41, 6.37, 10.54], [3.41, 8.82, 11.6], [4.74, 6.76, 12.9], [3.42, 8.82, 14.18], [3.38, 6.32, 15.21], [4.76, 8.39, 16.44], [2.04, 5.95, 17.53], [3.4, 7.98, 18.74], [3.4, 5.53, 19.89], [4.76, 7.58, 21.06], [2.04, 5.12, 22.2], [3.4, 7.18, 23.42], [4.76, 2.67, 2.35], [3.4, 0.62, 3.56], [6.11, 3.07, 4.71], [4.76, 1.02, 5.87], [4.76, 3.48, 7.03], [3.4, 1.44, 8.2], [6.12, 3.89, 9.33], [4.75, 1.85, 10.55], [4.77, 4.3, 11.61], [6.12, 2.27, 12.89], [4.74, 4.3, 14.18], [4.74, 1.86, 15.23], [6.12, 3.89, 16.44], [3.39, 1.44, 17.58], [4.76, 3.48, 18.74], [4.76, 1.02, 19.9], [6.11, 3.07, 21.05], [3.4, 0.62, 22.21], [4.76, 2.67, 23.42], [6.12, 7.18, 2.35], [4.76, 5.13, 3.56], [7.48, 7.58, 4.71], [6.12, 5.54, 5.87], [6.12, 7.99, 7.02], [4.76, 5.94, 8.2], [7.48, 8.4, 9.33], [6.12, 6.34, 10.55], [6.12, 8.82, 11.6], [7.48, 6.77, 12.89], [6.12, 8.81, 14.18], [6.12, 6.34, 15.22], [7.49, 8.4, 16.44], [4.76, 5.94, 17.57], [6.12, 7.99, 18.74], [6.12, 5.53, 19.89], [7.49, 7.58, 21.05], [4.76, 5.13, 22.2], [6.12, 7.18, 23.42], [7.48, 2.67, 2.35], [6.12, 0.62, 3.56], [8.84, 3.07, 4.7], [7.48, 1.02, 5.87], [7.48, 3.48, 7.02], [6.11, 1.43, 8.2], [8.84, 3.88, 9.33], [7.47, 1.83, 10.55], [7.48, 4.31, 11.6], [8.86, 2.25, 12.9], [7.48, 4.3, 14.18], [7.48, 1.83, 15.22], [8.84, 3.88, 16.44], [6.11, 1.42, 17.57], [7.48, 3.48, 18.74], [7.48, 1.02, 19.89], [8.84, 3.07, 21.06], [6.12, 0.62, 22.2], [7.48, 2.67, 23.42], [8.84, 7.18, 2.35], [7.48, 5.13, 3.56], [10.2, 7.58, 4.7], [8.84, 5.53, 5.87], [8.84, 7.99, 7.03], [7.48, 5.94, 8.2], [10.2, 8.4, 9.32], [8.85, 6.36, 10.55], [8.82, 8.81, 11.61], [10.19, 6.73, 12.92], [8.86, 8.8, 14.18], [8.86, 6.37, 15.23], [10.22, 8.4, 16.4], [7.49, 5.93, 17.57], [8.84, 7.99, 18.73], [8.84, 5.53, 19.9], [10.2, 7.58, 21.07], [7.48, 5.13, 22.2], [8.84, 7.18, 23.42], [10.2, 2.67, 2.35], [8.84, 0.62, 3.56], [11.56, 3.07, 4.7], [10.2, 1.02, 5.87], [10.2, 3.48, 7.02], [8.84, 1.44, 8.2], [11.56, 3.9, 9.34], [10.18, 1.86, 10.54], [10.18, 4.31, 11.6], [11.56, 2.37, 12.91], [10.18, 4.31, 14.18], [10.22, 1.81, 15.21], [11.56, 3.89, 16.43], [8.84, 1.43, 17.57], [10.2, 3.48, 18.74], [10.2, 1.02, 19.89], [11.56, 3.07, 21.06], [8.84, 0.62, 22.2], [10.2, 2.67, 23.42], [2.04, 4.37, 11.94]], "top_of_the_easiest_route_A": [[0.68, 2.23, 0.0], [2.04, 0.2, 1.29], [2.04, 0.2, 24.47], [2.04, 6.74, 0.0], [3.4, 4.71, 1.29], [3.4, 4.71, 24.47], [3.4, 2.23, 0.0], [4.76, 0.2, 1.29], [4.76, 0.2, 24.47], [4.76, 6.74, 0.0], [6.12, 4.71, 1.29], [6.12, 4.71, 24.47], [6.12, 2.23, 0.0], [7.48, 0.2, 1.29], [7.48, 0.2, 24.47], [7.48, 6.74, 0.0], [8.84, 4.71, 1.29], [8.84, 4.71, 24.47], [8.84, 2.23, 0.0], [10.2, 0.2, 1.29], [10.2, 0.2, 24.47], [2.04, 2.66, 2.35], [0.67, 0.61, 3.56], [3.39, 3.06, 4.7], [2.03, 1.01, 5.87], [2.03, 3.46, 7.04], [0.66, 1.41, 8.19], [3.41, 3.85, 9.31], [2.02, 1.77, 10.52], [3.47, 2.12, 12.85], [2.09, 1.98, 15.14], [3.44, 3.92, 16.45], [0.7, 1.46, 17.56], [2.06, 3.51, 18.73], [2.05, 1.04, 19.9], [3.41, 3.08, 21.07], [0.69, 0.63, 22.21], [2.04, 2.68, 23.42], [3.4, 7.17, 2.35], [2.03, 5.12, 3.56], [4.75, 7.57, 4.7], [3.39, 5.52, 5.87], [3.38, 7.97, 7.02], [2.02, 5.92, 8.21], [4.74, 8.36, 9.33], [3.4, 6.33, 10.53], [3.38, 8.76, 11.6], [4.74, 6.74, 12.91], [3.44, 8.84, 14.18], [3.44, 6.45, 15.32], [4.79, 8.45, 16.45], [2.04, 5.98, 17.56], [3.41, 8.02, 18.75], [3.41, 5.55, 19.9], [4.77, 7.59, 21.07], [2.04, 5.14, 22.2], [3.4, 7.18, 23.42], [4.76, 2.67, 2.35], [3.39, 0.61, 3.56], [6.1, 3.06, 4.71], [4.75, 1.01, 5.87], [4.75, 3.46, 7.03], [3.39, 1.41, 8.19], [6.08, 3.87, 9.36], [4.74, 1.82, 10.55], [4.73, 4.26, 11.76], [6.14, 2.27, 12.9], [3.09, 4.41, 13.95], [4.77, 1.9, 15.22], [6.12, 3.92, 16.42], [3.41, 1.48, 17.58], [4.78, 3.51, 18.74], [4.77, 1.05, 19.9], [6.13, 3.08, 21.07], [3.4, 0.63, 22.21], [4.76, 2.67, 23.42], [6.12, 7.17, 2.34], [4.75, 5.12, 3.56], [7.47, 7.56, 4.7], [6.11, 5.52, 5.87], [6.1, 7.97, 7.02], [4.75, 5.92, 8.2], [7.45, 8.37, 9.33], [6.09, 6.3, 10.56], [6.1, 8.77, 11.6], [7.46, 6.74, 12.91], [6.13, 8.83, 14.18], [6.14, 6.35, 15.23], [7.49, 8.42, 16.44], [4.79, 5.98, 17.57], [6.14, 8.01, 18.75], [6.13, 5.55, 19.9], [7.5, 7.59, 21.05], [4.77, 5.14, 22.2], [6.13, 7.18, 23.42], [7.48, 2.66, 2.34], [6.11, 0.61, 3.56], [8.82, 3.06, 4.7], [7.47, 1.01, 5.87], [7.46, 3.46, 7.02], [6.1, 1.4, 8.2], [8.81, 3.87, 9.34], [7.45, 1.81, 10.55], [7.44, 4.27, 11.63], [8.86, 2.24, 12.9], [7.47, 4.31, 14.19], [7.47, 1.87, 15.22], [8.87, 3.9, 16.43], [6.13, 1.47, 17.58], [7.49, 3.5, 18.74], [7.49, 1.04, 19.9], [8.84, 3.09, 21.06], [6.12, 0.63, 22.2], [7.48, 2.68, 23.42], [8.84, 7.17, 2.34], [7.47, 5.12, 3.56], [10.19, 7.57, 4.7], [8.83, 5.52, 5.87], [8.82, 7.97, 7.02], [7.46, 5.91, 8.2], [10.15, 8.37, 9.3], [8.82, 6.33, 10.55], [8.76, 8.78, 11.61], [10.16, 6.73, 12.89], [8.85, 8.82, 14.18], [8.88, 6.38, 15.22], [10.22, 8.43, 16.42], [7.51, 5.95, 17.57], [8.86, 8.02, 18.74], [8.86, 5.55, 19.9], [10.21, 7.59, 21.06], [7.49, 5.14, 22.21], [8.84, 7.18, 23.42], [10.19, 2.67, 2.35], [8.83, 0.61, 3.56], [11.54, 3.06, 4.7], [10.19, 1.01, 5.87], [10.18, 3.46, 7.02], [8.81, 1.41, 8.19], [11.54, 3.86, 9.34], [10.14, 1.86, 10.52], [10.17, 4.27, 11.61], [11.59, 2.28, 12.95], [10.22, 4.33, 14.18], [10.22, 1.83, 15.22], [11.58, 3.93, 16.44], [8.85, 1.44, 17.57], [10.21, 3.5, 18.74], [10.21, 1.04, 19.9], [11.57, 3.08, 21.07], [8.84, 0.63, 22.21], [10.2, 2.68, 23.42], [1.94, 4.28, 11.65]]}, "run_times": ["search for forms and paths on the learned potential PET-MAD, 13 runs (107 to 154 atoms): 2 to 2,593 s each on 8 vCPUs (AMD EPYC, Intel Xeon).", "search for forms and paths on the learned potential PET-MAD, 2 runs (153 to 155 atoms): 1,119 to 9,519 s each on 16 vCPUs (AMD EPYC).", "force constants on the learned potential PET-MAD, from which DFT's optimiser starts, 9 runs (153 to 154 atoms): 56 to 308 s each on 8 vCPUs (AMD EPYC, Intel Xeon).", "r²SCAN relaxations of forms, paths and saddles in the DFT code, 10 runs (153 to 154 atoms): 31 to 93 s each on one H100.", "r²SCAN single point, with a search for lower electronic states, in the DFT code, 18 runs (107 to 154 atoms): 41 to 113 s each on one H100.", "PBEsol stresses of the perfect crystal, for its lattice, in the DFT code (1 atoms): 5 s on 16 vCPUs (AMD EPYC).", "PBEsol single point, with a search for lower electronic states, in the DFT code, 5 runs (153 to 154 atoms): 25 to 28 s each on one H100.", "RPBE stresses of the perfect crystal, for its lattice, in the DFT code (1 atoms): 5 s on 16 vCPUs (AMD EPYC).", "RPBE single point, with a search for lower electronic states, in the DFT code, 5 runs (153 to 154 atoms): 25 to 49 s each on one H100.", "r²SCAN single point, with a search for lower electronic states, in the DFT code, 2 runs (108 to 154 atoms): 49 to 67 s each on one H200.", "PBEsol single point, with a search for lower electronic states, in the DFT code (154 atoms): 23 s on one H200.", "RPBE single point, with a search for lower electronic states, in the DFT code (154 atoms): 34 s on one H200.", "r²SCAN relaxations of forms, paths and saddles in the DFT code, 5 runs (107 to 108 atoms): 367 to 997 s each on 8 vCPUs (AMD EPYC 9755).", "PBEsol single point, with a search for lower electronic states, in the DFT code, 4 runs (107 to 108 atoms): 212 to 234 s each on 8 vCPUs (AMD EPYC, AMD EPYC 9755).", "RPBE single point, with a search for lower electronic states, in the DFT code, 4 runs (107 to 108 atoms): 230 to 609 s each on 8 vCPUs (AMD EPYC, AMD EPYC 9755)."]}